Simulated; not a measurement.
{"formula": "Ba3YScS6", "space_group": "R-3c", "property": "orbital make-up of the electronic states", "method": {"name": "r²SCAN+rVV10, with Löwdin's projections of the states", "program": "our DFT code", "known_error": "In our tests on 61 crystals, our DFT code and VASP agreed within 0.05 eV on a centre and 1 point on a share nine times in ten, but another choice of orbitals often changes a share by 10 to 60% of itself, and typically moves a centre by 0.1 eV, or by 0.3 for an early metal's d and 0.7 for a metal's p."}, "notes": ["Our DFT code projects the states on free atoms' orbitals, made orthogonal by Löwdin's method, and our own script averages over energy, so counts and shares are approximate.", "A shell's centre is the mean energy of the middle 80% of its filled states, over all its element's atoms, and its marks are the means around their 10% and 90% points. Its count includes its share of the bonds, so a formally empty shell has one too.", "Energies are from the valence-band top, and states are counted down to −17 eV. A shell may have gaps between its marks, so its centre is a mean and needn't be a level. Weight in a distant band can pull a mark far out, and the centre too.", "The shares of the highest filled and the lowest empty state are means over any states that are degenerate with them. Those within 0.3 eV can differ, since a flatter band nearby can outweigh that state.", "The rest of the states lies in shells that aren't named, such as most elements' outer s, or in no orbital, as between the atoms. Most metals' empty p shells aren't projected on, so their neighbours' counts and shares take in part of that weight.", "The empty d shell of Ba is projected on for the shares, and not for the counts.", "The d shells of Ba, Y and Sc are wide enough to take in part of the neighbours' states, so their weight in the filled states can be too high.", "These states are calculated without spin–orbit coupling, which would split Ba 5p.", "The remaining notes are on the crystal's structure and ground state.", "The gap in r²SCAN+rVV10 is typically 20 to 30% too narrow, by our tests."], "values": {"filled_shells": {"Ba 5p": {"electrons_per_atom": 6.0, "centre_eV": -11.75, "lower_mark_eV": -12.5, "upper_mark_eV": -10.6}, "Y 4d": {"electrons_per_atom": 1.8, "centre_eV": null, "lower_mark_eV": null, "upper_mark_eV": -0.8}, "Sc 3d": {"electrons_per_atom": 1.7, "centre_eV": null, "lower_mark_eV": null, "upper_mark_eV": -1.0}, "S 3p": {"electrons_per_atom": 5.1, "centre_eV": -1.47, "lower_mark_eV": -2.7, "upper_mark_eV": -0.3}}, "shares_within_0.3_eV_of_the_valence_band_top_percent": {"S 3p": 92, "Ba 5d": 4, "Y 4d": 2, "Sc 3d": 1, "the rest": 3}, "shares_within_0.3_eV_of_the_conduction_band_bottom_percent": {"Sc 3d": 41, "Y 4d": 28, "Ba 5d": 16, "S 3p": 7, "the rest": 8}, "shares_of_the_highest_filled_state_percent": {"S 3p": 97, "Ba 5d": 1, "the rest": 2}, "shares_of_the_lowest_empty_state_percent": {"Sc 3d": 41, "Y 4d": 28, "Ba 5d": 17, "S 3p": 5, "the rest": 10}}, "structure": {"cell": {"a": 12.074, "c": 13.773}, "sites": [["Ba", "18e", 0.377, 0, 0.25], ["Y", "6a", 0, 0, 0.25], ["Sc", "6b", 0, 0, 0], ["S", "36f", 0.0244, 0.1798, 0.3847]], "relaxed_in": "r²SCAN+rVV10", "starting_structure": "a guess, made by putting other elements into another crystal's structure, and relaxing or resizing it with learned potentials"}, "ground_state": {"method": "r²SCAN+rVV10", "program": "our DFT code", "energy_above_hull_meV_per_atom": 0, "magnetic_order": "none"}, "notes_on_the_results": {"notes": ["Part of Y 4d lies far down, among the s bands, which pull its lower mark down to −11.1 eV, and can pull its centre too, which comes out at −2.96 eV, so neither is given as a value.", "Part of Sc 3d lies far down, among the s bands, which pull its lower mark down to −9.1 eV, and can pull its centre too, which comes out at −2.31 eV, so neither is given as a value.", "The highest energy at which Ba 5p holds most of the states is −11.34 eV, with no empty range between that and the next filled states."]}, "run_times": {"this_property": ["Our DFT code, r²SCAN+rVV10 single point with density of states, 2 runs (22 atoms, 3×3×3 k-mesh, 7×7×7 k-mesh for the density of states): 32 to 35 s each on 16 vCPUs (AMD EPYC).", "Of these, the runs added for the analysis of the shells (methods run: r²SCAN+rVV10) used 9.3 vCPU-minutes.", "Of these, the runs added for the analysis of the band edges (methods run: r²SCAN+rVV10) used 8.5 vCPU-minutes.", "A calculation may also rest on runs that weren't added for it."]}}